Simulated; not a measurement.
{"what": "One Ar atom of 25 eV hits a monolayer of WSe₂, along the normal, as an ion from a plasma would", "aimed_at": "a point 0.1 Å from the highest W atom", "series": "Other records change one of the energy, the projectile, the angle, the aim and the surface.", "method": "Born–Oppenheimer dynamics on r²SCAN forces from plane-wave PAW DFT in VASP, at a cutoff of 400 eV, with the PAW files Se_GW, W_sv_GW and Ar_GW, the Γ point, Gaussian smearing of 0.08 eV and no dipole correction. Our script moved the atoms by velocity Verlet, with a varying time step. The slab was relaxed in r²SCAN, to forces of 0.03 eV/Å, and starts at rest, with no thermal or zero-point motion. The Ar arrives as a neutral atom with 25 eV far from the surface, and stands for an ion that has been neutralised on its way in. Atoms over 6.8 Å to the side of the first contact have a weak friction, which takes up what would have spread sideways, unless the projectile has touched them or they're off their sites. Spin-polarised states are tried as atoms come loose. They're also tried every 70 steps while a bond is broken. If a trial's state is lower, and the atom or group that gains the moment is loose, that gets the difference back as motion, having been pulled back by too high a state. Otherwise the difference is lost. Whatever comes clear of the slab is taken out of the cell, and its energy is corrected for the rest of its way by calculating it and the slab apart. The run ends 60 fs after the last atom had 1 eV or was on its way out, or at a limit of time or steps. It goes on for up to 510 fs after the hardest collision while a halogen, or a projectile heavier than He, is driven in and most of the energy is potential, since it may then rebound. If a bond has changed, or the slab has gained or lost an atom, it's then relaxed with its back held, which is a sudden quench.", "surface": "The sheet has the bulk crystal's lattice, and hangs free. For this impact it was repeated sideways, to 1.94 times the area. The cell is W₃₁Se₆₂, over 292 Å², and 3.3 Å thick.", "known_errors": "This is one trajectory, and no yield or mean. The first collision changes smoothly with the aim and the energy, but what leaves and what damage stays can change wholly with a shift of a few tenths of an Å, as a real surface's vibrations would bring. The surface is undamaged, where one under a plasma is soon disordered. The electrons stay in their ground state, so an ion's neutralisation energy and any heating of the electrons are left out. Along the part of its path that lies no more than 1 Å outside the slab, Lindhard and Scharff's formula puts the projectile's loss to them at 0.6 eV (2% of its energy), which is only a rough guide for so slow an atom, and ignores the slab's gap, which should lessen it. The usual cells' sizes and frictions were tested with the learned potential NEP89 and a ZBL repulsion, on 780 impacts of Ar at 25 to 75 eV on 13 surfaces, against cells of about 800 to 1,500 atoms, which for the amorphous ones were wider but no deeper. The projectile's fate was the same in 97%, and the energy that it kept differed by a mean 0.4% of the impact's. Where either cell lost an atom off its top, both lost as many in about 70%. The counts of broken bonds differed by 28% of their mean. The sheet has no substrate, which would stiffen it, and could catch or send back what passes through. This sort of impact hasn't been checked against measurements.", "depths": "Depths count down from the host's top, which is the highest atom of its own elements in the slab at rest, outside any loose molecule, and are negative above that. Bonds are judged by distance.", "first_atoms_near_the_line_of_flight_in_r²SCAN": [{"atom": "Se", "depth_Å": 0.0, "off_the_line_by_Å": 1.84, "bonded_to": "3 W", "its_shortest_bond_Å": 2.53, "Bader_charge_e": -0.57}, {"atom": "Se", "depth_Å": 0.0, "off_the_line_by_Å": 1.87, "bonded_to": "3 W", "its_shortest_bond_Å": 2.53, "Bader_charge_e": -0.57}, {"atom": "W", "depth_Å": 1.67, "off_the_line_by_Å": 0.1, "bonded_to": "6 Se", "its_shortest_bond_Å": 2.53, "Bader_charge_e": 1.13}, {"atom": "Se", "depth_Å": 3.33, "off_the_line_by_Å": 1.84, "bonded_to": "3 W", "its_shortest_bond_Å": 2.53, "Bader_charge_e": -0.57}], "outcome_in_r²SCAN": "The Ar is reflected, and keeps 6.00 eV (24.0% of its energy). Nothing else leaves within 313 fs. No bond is left broken or new.", "the_trajectory_in_r²SCAN": {"fs": 313, "steps": 93, "the_projectile's_greatest_depth_Å": -0.18, "its_closest_approaches_Å": {"Se": 2.03, "W": 1.91}, "what_came_clear": [{"what": "Ar", "through": "the top", "clear_after_fs": 118, "kinetic_energy_far_away_eV": 6.0, "degrees_from_the_normal": 3, "turned_by_degrees": 177, "cost_of_the_rest_of_its_way_when_taken_out_eV": 0.03}], "greatest_kinetic_energy_of_one_of_the_slab's_atoms_eV": {"Se": {"in_the_trajectory": 2.83, "from_a_head-on_collision_of_two_free_atoms": 22.31}, "W": {"in_the_trajectory": 2.29, "from_a_head-on_collision_of_two_free_atoms": 14.66}}, "where_the_energy_is_at_the_end_eV": {"the_motion_of_all_that_left": 6.0, "the_motion_of_all_that_stayed": 5.6, "potential_energy": 12.67, "taken_up_by_friction": 0.84, "lost_by_the_total's_error": -0.11}, "some_steps": {"columns": ["fs", "the projectile's depth, Å", "its kinetic energy, eV", "its nearest atom, Å", "the slab's kinetic energy, eV", "the potential energy, eV"], "rows": [[1.2, -3.42, 25.02, "Se 3.88", 0.0, -0.02], [7.1, -2.77, 24.9, "Se 3.33", 0.0, 0.1], [13.1, -2.12, 24.01, "Se 2.81", 0.0, 1.0], [19.2, -1.48, 20.29, "Se 2.37", 0.06, 4.67], [26.4, -0.84, 11.29, "Se 2.08", 0.76, 13.01], [42.9, -0.18, 0.04, "W 1.91", 7.78, 17.21], [45.4, -0.19, 0.14, "W 1.94", 8.64, 16.24], [63.8, -0.81, 4.52, "W 2.78", 7.83, 12.68], [77.0, -1.47, 5.6, "Se 3.29", 5.91, 13.52], [89.3, -2.12, 5.93, "Se 3.61", 5.29, 13.82], [101.4, -2.77, 6.02, "Se 3.89", 5.28, 13.75], [113.5, -3.42, 6.03, "Se 4.19", 5.39, 13.63], [154.6, null, null, null, 10.39, 8.58], [283.2, null, null, null, 3.9, 14.56]]}}, "the_hardest_collision": {"about": "The step with the greatest force on the projectile, before anything had left. Its potential energy counts from the slab at rest and the projectile far away, and is a single point in each method on r²SCAN's structures.", "fs": 42.9, "depth_Å": -0.18, "nearest_atom": "W", "distance_Å": 1.91, "r²SCAN_force_eV_per_Å": 20.8, "the_projectile's_kinetic_energy_eV": 0.04, "potential_energy_eV": {"r²SCAN": 17.21, "r²SCAN+rVV10": 17.0, "PBEsol": 15.81, "RPBE": 17.77}, "the_methods'_spread": "1.96 eV, which is 8% of the impact's energy"}, "starting_structure": {"about": "36 atoms at and beneath the first contact, relaxed in r²SCAN. All places are in Cartesian Å, with x and y from the aim, and z from the host's top. The line of flight crosses x = y = 0 at z = -1.67.", "cell": [[11.55, -14.289, 0.0], [6.6, 17.147, 0.0], [0.0, 0.0, 17.3]], "r²SCAN_gap_on_these_k-points_eV": 2.23, "atoms": ["Se 1.56 -0.99 0.00", "Se -0.09 1.87 0.00", "Se -1.74 -0.99 0.00", "Se 3.21 1.87 0.00", "Se -0.09 -3.84 0.00", "Se -3.39 1.87 0.00", "Se 4.86 -0.99 0.00", "Se 1.56 4.73 0.00", "Se 3.21 -3.84 0.00", "Se -1.74 4.73 0.00", "Se -3.39 -3.84 0.00", "Se -5.04 -0.99 0.00", "W -0.09 -0.03 -1.67", "W 3.21 -0.03 -1.67", "W 1.56 2.82 -1.67", "W 1.56 -2.89 -1.67", "W -1.74 2.82 -1.67", "W -1.74 -2.89 -1.67", "W -3.39 -0.03 -1.67", "W 4.86 2.82 -1.67", "W 4.86 -2.89 -1.67", "W -0.09 5.68 -1.67", "W -0.09 -5.75 -1.67", "W -5.04 2.82 -1.67", "Se 1.56 -0.99 -3.33", "Se -0.09 1.87 -3.33", "Se -1.74 -0.99 -3.33", "Se 3.21 1.87 -3.33", "Se -0.09 -3.84 -3.33", "Se -3.39 1.87 -3.33", "Se 4.86 -0.99 -3.33", "Se 1.56 4.73 -3.33", "Se 3.21 -3.84 -3.33", "Se -1.74 4.73 -3.33", "Se -3.39 -3.84 -3.33", "Se -5.04 -0.99 -3.33"]}, "run_times": ["r²SCAN relaxation in VASP (93 atoms): 1,131 s on 32 vCPUs (AMD EPYC).", "single points of a free atom or molecule in VASP, in several spin states (r²SCAN) (1 atoms): 32 s on 16 vCPUs (AMD EPYC).", "a leg of a r²SCAN trajectory in VASP, 2 runs (94 atoms): 2,506 to 7,280 s each on 32 vCPUs (AMD EPYC, Intel Xeon).", "r²SCAN relaxation in VASP, after an impact (93 atoms): 1,536 s on 32 vCPUs (AMD EPYC).", "single points in VASP (r²SCAN, r²SCAN+rVV10, PBEsol, RPBE), 2 runs (93 to 94 atoms): 369 to 381 s each on 32 vCPUs (Intel Xeon).", "single points of a free atom or molecule in VASP, in several spin states (r²SCAN, r²SCAN+rVV10, PBEsol, RPBE) (1 atoms): 54 s on 16 vCPUs (AMD EPYC).", "r²SCAN single point in VASP, with Bader's charges by critic2 (93 atoms): 375 s on 32 vCPUs (Intel Xeon)."]}